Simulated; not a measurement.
{"material": "Pm-3m MgAg(110) on Cmc2₁ Ag₂GeS₃(100)", "family": "metals on semiconductors and insulators", "design": {"substrate": "Ag2GeS3", "film": "MgAg", "fit": 1}, "method": "One abrupt interface between two stoichiometric slabs in vacuum, at 0 K, with the film strained to the substrate. Indices are on the axes of each space group's standard setting. Each crystal was relaxed beforehand in r²SCAN+rVV10 in VASP. The learned potential PET-MAD ranked its faces and endings, and with D3 chose the arrangement, and but for magnetic metals and some other magnets set the film's thinning and inner displacements and each slab's far face, which DFT holds as they are. r²SCAN+rVV10 in our DFT code (PAW, 480 eV, dipole correction) relaxed up to 6 Å on each side of the interface, and the same atoms of each slab alone, for up to three pairs of endings. The values are those of the pair with the highest work of separation less the cost of its two cuts, which is the potential's less what the bare slabs gain in DFT. Band edges are those of the unstrained bulk crystals in HSE06, plus any spin–orbit shift from r²SCAN in VASP, lined up by the atoms' potentials in each slab's middle, and followed to the interface along any field there.", "check_against_measurements": {"summary": "The barriers were compared with published measurements on 249 pairs, whatever face was measured and with a pair's two barriers related by its measured gap, and were 0.45 eV off for electrons and 0.53 for holes (root mean square), with the largest misses on wide gaps. Their differences between two substrates under one metal beat predicting none, though for electrons only narrowly without the gaps of over 5 eV, but those between two metals on one substrate didn't: they were 0.44 eV off against 0.38, though 70% of those measured at 0.2 eV or more had the right sign. The works were compared with those of 62 pairs, mostly from liquid drops on ceramics or glass and then raised by 28% (the median by which the solid metals' calculated surface energies exceed their liquids' measured surface tensions), and were 0.76 J/m² too high on average, most of all on nitrides, SiC and diamond, and their differences were worse than predicting none (1.04 against 0.54 J/m²). The dipole is unchecked. Where two metals' barriers were calculated to differ by 0.65 eV or more, the measured difference was typically a third of that, so a ranking of metals is the calculation's, and may not hold in real contacts. The 25 electron barriers that were calculated at 0.6 eV or less, with 1.5 eV or more for holes, were 0.5 eV too low on average. About a fifth of the library was added after this comparison: most of its magnets, ordered alloys and semimetals, every crystal of over 24 atoms, and those with Pr, Nd or a noble gas. Eleven electron barriers with those metals, seven of them Cr's, were then 0.77 eV off, or 0.43 without Cr on BN, which was 2.2 eV too low. Three more were stopped unfinished.", "properties": {"electron barrier": {"bar": "missed, with an error in a change of substrate of 0.63 eV, against a bar of 0.40 and 1.31 for predicting no change", "least_change_taken_as_resolved": "0.65 eV"}, "hole barrier": {"bar": "missed, with an error in a change of substrate of 0.80 eV, against a bar of 0.40 and 1.71 for predicting no change", "least_change_taken_as_resolved": "0.8 eV"}}, "failed": {"a barrier's change between two metals on one substrate": "an error of 0.44 eV, against a bar of 0.40 and 0.38 for predicting no change", "work of separation": "an error in a change of 1.04 J/m², against a bar of 0.45 and 0.54 for predicting no change"}}, "known_limit": "Against measurements of liquid metals on crystals with a gap, this method's works of separation did worse than predicting no change. They are those of ideal, clean faces, and can be many times the measured ones, above all on diamond, SiC and nitrides.", "warnings": ["Nothing tests how far the two crystals would react in time, or whether this interface could be grown. Other faces, endings or oxygen contents can give very different values."], "caution": "Some of these results are doubtful; see the notes after them.", "substrate": {"formula": "Ag2GeS3", "space_group": "Cmc2_1", "lattice_lengths_A": [11.71, 6.995, 6.43], "face": "(100)", "cells_in_the_ending": 1, "outer_planes_before_relaxing": "Ag₂S₂, Ge₂S₂ at 1.8 Å", "on_the_relaxed_bare_face": "each element's outermost atom lies at a depth of 0.0 Å for S, 0.7 Å for Ag and 1.9 Å for Ge", "hse06_gap_eV": 1.62, "r2scan_rvv10_gap_without_spin_orbit_coupling_eV": 0.92, "spin_orbit_coupling_included": true, "bare_ionisation_energy_eV": 6.19, "bare_electron_affinity_eV": 4.57}, "film": {"formula": "MgAg", "space_group": "Pm-3m", "lattice_lengths_A": [3.286, 3.286, 3.286], "face": "(110)", "cells_in_the_ending": 1, "outer_planes_before_relaxing": "MgAg, MgAg at 2.3 Å", "on_the_relaxed_bare_face": "each element's outermost atom lies at a depth of 0.0 Å for Mg and 0.2 Å for Ag", "note": "The lattice lengths are the unstrained crystal's, and the bare levels the strained film's.", "bare_work_function_eV": 4.17}, "fit": "6 cells of MgAg(110) on 2 of Ag₂GeS₃(100), with [001] along [001], in 90.0 Å² and 156 atoms; the film is strained by +0.4% and −2.1% in the plane and +1.1% along its normal", "values": {"electron_barrier_eV": 0.22, "hole_barrier_eV": 1.4, "work_of_separation_J_per_m2": 0.94, "shortest_distance_across_A": 2.57, "interface_dipole_eV": -0.62}, "standard_errors": {"electron_barrier_eV": 0.2, "hole_barrier_eV": 0.2, "interface_dipole_eV": 0.2}, "definitions": {"electron_barrier_eV": "The substrate's conduction edge less the Fermi level.", "hole_barrier_eV": "The Fermi level less the substrate's valence edge.", "work_of_separation_J_per_m2": "The energy to part the interface into two relaxed slabs, with the film still strained.", "shortest_distance_across_A": "The shortest distance between an atom of the substrate and one of the film.", "interface_dipole_eV": "How far joining raises the film's levels against the substrate's, from where a common vacuum level puts them.", "standard_errors": "Rough allowances for tied endings, a field in a slab, charge in r²SCAN's bands or a semimetal's gap on the k-mesh. They aren't statistical, and leave out the method's own error."}, "search": ["the learned potential PET-MAD, with D3's dispersion, relaxed 32 placings, and has a work of separation of 1.11 J/m² for this one", "Ag₂GeS₃ ends, before relaxing and in one cell of its face, in Ag₂S₂, Ge₂S₂ at 1.8 Å", "MgAg ends, before relaxing and in one cell of its face, in MgAg, MgAg at 2.3 Å"], "other_endings": [], "bonding": "shortest distance across 2.57 Å (Mg–S, the film's atom first); contacts within 1.17 times their covalent radii and 0.7 Å of both atoms' shortest: Mg–S 4.4 per nm² at 2.57–2.67 Å, Mg–Ag 6.7 per nm² at 2.70–3.05 Å, Ag–Ag 6.7 per nm² at 2.71–2.91 Å", "structure": {"cell_A": [[6.43, 0.0, 0.0], [0.0, 13.99, 0.0], [0.0, 0.0, 48.0]], "symbols": "S S Ag Ag Ge Ge S S Ag Ag S S S S Ag Ag Ge Ge S S Ag Ag S S S S Ag Ag Ge Ge S S Ag Ag S S S S Ag Ag Ge Ge S S Ag Ag S S S S Ag Ag Ge Ge S S Ag Ag S S S S Ag Ag Ge Ge S S Ag Ag S S S S Ag Ag Ge Ge S S Ag Ag S S S S Ag Ag Ge Ge S S Ag Ag S S Mg Ag Mg Ag Mg Ag Mg Ag Mg Ag Mg Ag Mg Ag Mg Ag Mg Ag Mg Ag Mg Ag Mg Ag Mg Ag Mg Ag Mg Ag Mg Ag Mg Ag Mg Ag Mg Ag Mg Ag Mg Ag Mg Ag Mg Ag Mg Ag Mg Ag Mg Ag Mg Ag Mg Ag Mg Ag Mg Ag", "substrate_atoms": 96, "positions_from_the_learned_potential_A": [[0.73, 2.04, 7.44], [3.94, 4.96, 7.44], [3.02, 2.77, 8.09], [6.22, 4.23, 8.09], [3.42, 5.89, 9.32], [0.21, 1.11, 9.33], [1.1, 6.01, 9.39], [4.32, 0.99, 9.4], [0.01, 4.48, 11.17], [3.22, 2.52, 11.17], [3.96, 4.89, 11.19], [0.74, 2.11, 11.19], [0.72, 5.64, 13.36], [3.93, 1.36, 13.36], [3.21, 5.96, 13.4], [6.42, 1.04, 13.4], [3.4, 2.38, 15.21], [0.18, 4.62, 15.21], [1.06, 2.51, 15.21], [4.28, 4.49, 15.21], [6.42, 1.04, 17.01], [3.21, 5.96, 17.01], [3.93, 1.36, 17.05], [0.72, 5.64, 17.05], [0.72, 2.14, 19.21], [3.93, 4.86, 19.21], [3.21, 2.46, 19.26], [6.42, 4.53, 19.26], [3.4, 5.87, 21.06], [0.18, 1.12, 21.06], [1.06, 6.01, 21.06], [4.28, 0.99, 21.06], [6.42, 4.53, 22.86], [3.21, 2.46, 22.86], [3.93, 4.86, 22.91], [0.72, 2.14, 22.91], [0.69, 5.57, 25.11], [3.92, 1.31, 25.08], [3.13, 6.08, 24.97], [0.01, 1.11, 25.14], [3.37, 2.38, 26.88], [0.04, 4.7, 27.0], [1.03, 2.56, 27.01], [4.12, 4.54, 26.84], [0.42, 1.05, 28.94], [3.08, 5.26, 29.02], [4.16, 1.5, 28.8], [0.56, 5.94, 28.79], [0.73, 9.04, 7.44], [3.94, 11.95, 7.44], [3.02, 9.76, 8.09], [6.22, 11.22, 8.09], [3.42, 12.88, 9.32], [0.21, 8.1, 9.33], [1.1, 13.0, 9.39], [4.32, 7.98, 9.4], [0.01, 11.47, 11.17], [3.22, 9.52, 11.17], [3.96, 11.89, 11.19], [0.74, 9.1, 11.19], [0.72, 12.63, 13.36], [3.93, 8.35, 13.36], [3.21, 12.95, 13.4], [6.42, 8.03, 13.4], [3.4, 9.37, 15.21], [0.18, 11.61, 15.21], [1.06, 9.5, 15.21], [4.28, 11.48, 15.21], [6.42, 8.03, 17.01], [3.21, 12.95, 17.01], [3.93, 8.35, 17.05], [0.72, 12.63, 17.05], [0.72, 9.13, 19.21], [3.93, 11.85, 19.21], [3.21, 9.46, 19.26], [6.42, 11.53, 19.26], [3.4, 12.87, 21.06], [0.18, 8.12, 21.06], [1.06, 13.0, 21.06], [4.28, 7.98, 21.06], [6.42, 11.53, 22.86], [3.21, 9.46, 22.86], [3.93, 11.85, 22.91], [0.72, 9.13, 22.91], [0.71, 12.67, 25.07], [3.9, 8.42, 25.11], [3.23, 12.87, 25.15], [6.36, 7.91, 24.97], [3.26, 9.29, 27.0], [0.17, 11.6, 26.87], [0.92, 9.44, 26.83], [4.26, 11.43, 27.02], [6.31, 8.7, 29.01], [3.64, 12.94, 28.94], [3.78, 8.05, 28.79], [0.95, 12.49, 28.79], [2.69, 11.68, 40.56], [4.3, 9.35, 40.35], [2.69, 9.35, 38.1], [4.3, 11.68, 38.18], [2.69, 11.68, 35.81], [4.3, 9.35, 35.81], [2.72, 9.36, 33.5], [4.38, 11.65, 33.41], [2.67, 11.59, 31.09], [4.45, 9.36, 31.22], [2.69, 7.02, 40.56], [4.3, 4.69, 40.35], [2.69, 4.68, 38.1], [4.3, 7.02, 38.18], [2.69, 7.02, 35.81], [4.3, 4.69, 35.81], [2.67, 4.7, 33.6], [4.29, 7.01, 33.35], [2.64, 7.18, 30.97], [4.19, 4.64, 31.41], [2.69, 2.36, 40.56], [4.3, 0.02, 40.35], [2.69, 0.02, 38.1], [4.3, 2.35, 38.18], [2.69, 2.35, 35.81], [4.3, 0.02, 35.81], [2.69, 13.95, 33.59], [4.22, 2.32, 33.3], [2.67, 2.3, 30.7], [4.31, 13.94, 31.41], [5.91, 11.68, 40.56], [1.08, 9.35, 40.35], [5.91, 9.35, 38.1], [1.08, 11.68, 38.18], [5.91, 11.68, 35.81], [1.08, 9.35, 35.81], [5.88, 9.31, 33.59], [1.0, 11.69, 33.3], [5.89, 11.7, 30.69], [0.97, 9.37, 31.4], [5.91, 7.02, 40.56], [1.08, 4.69, 40.35], [5.91, 4.68, 38.1], [1.08, 7.02, 38.18], [5.91, 7.02, 35.81], [1.08, 4.69, 35.81], [5.93, 4.65, 33.5], [1.08, 7.0, 33.35], [5.86, 6.82, 30.99], [1.23, 4.64, 31.23], [5.91, 2.36, 40.56], [1.08, 0.02, 40.35], [5.91, 0.02, 38.1], [1.08, 2.35, 38.18], [5.91, 2.35, 35.81], [1.08, 0.02, 35.81], [5.91, 0.06, 33.59], [1.16, 2.36, 33.39], [5.88, 2.41, 31.08], [1.09, 0.06, 31.42]], "relaxed_positions_A": [[0.73, 2.04, 7.44], [3.94, 4.96, 7.44], [3.02, 2.77, 8.09], [6.22, 4.23, 8.09], [3.42, 5.89, 9.32], [0.21, 1.11, 9.33], [1.1, 6.01, 9.39], [4.32, 0.99, 9.4], [0.01, 4.48, 11.17], [3.22, 2.52, 11.17], [3.96, 4.89, 11.19], [0.74, 2.11, 11.19], [0.72, 5.64, 13.36], [3.93, 1.36, 13.36], [3.21, 5.96, 13.4], [6.42, 1.04, 13.4], [3.4, 2.38, 15.21], [0.18, 4.62, 15.21], [1.06, 2.51, 15.21], [4.28, 4.49, 15.21], [6.42, 1.04, 17.01], [3.21, 5.96, 17.01], [3.93, 1.36, 17.05], [0.72, 5.64, 17.05], [0.72, 2.14, 19.21], [3.93, 4.86, 19.21], [3.21, 2.46, 19.26], [6.42, 4.53, 19.26], [3.4, 5.87, 21.06], [0.18, 1.12, 21.06], [1.06, 6.01, 21.06], [4.28, 0.99, 21.06], [6.42, 4.53, 22.86], [3.21, 2.46, 22.86], [3.93, 4.86, 22.91], [0.72, 2.14, 22.91], [0.68, 5.57, 25.09], [3.91, 1.31, 25.03], [3.15, 6.06, 25.02], [-0.01, 1.11, 25.17], [3.38, 2.39, 26.85], [0.05, 4.68, 26.98], [1.03, 2.55, 27.0], [4.14, 4.55, 26.87], [0.44, 1.09, 29.03], [3.06, 5.23, 29.07], [4.15, 1.45, 28.73], [0.57, 5.94, 28.72], [0.73, 9.04, 7.44], [3.94, 11.95, 7.44], [3.02, 9.76, 8.09], [6.22, 11.22, 8.09], [3.42, 12.88, 9.32], [0.21, 8.1, 9.33], [1.1, 13.0, 9.39], [4.32, 7.98, 9.4], [0.01, 11.47, 11.17], [3.22, 9.52, 11.17], [3.96, 11.89, 11.19], [0.74, 9.1, 11.19], [0.72, 12.63, 13.36], [3.93, 8.35, 13.36], [3.21, 12.95, 13.4], [6.42, 8.03, 13.4], [3.4, 9.37, 15.21], [0.18, 11.61, 15.21], [1.06, 9.5, 15.21], [4.28, 11.48, 15.21], [6.42, 8.03, 17.01], [3.21, 12.95, 17.01], [3.93, 8.35, 17.05], [0.72, 12.63, 17.05], [0.72, 9.13, 19.21], [3.93, 11.85, 19.21], [3.21, 9.46, 19.26], [6.42, 11.53, 19.26], [3.4, 12.87, 21.06], [0.18, 8.12, 21.06], [1.06, 13.0, 21.06], [4.28, 7.98, 21.06], [6.42, 11.53, 22.86], [3.21, 9.46, 22.86], [3.93, 11.85, 22.91], [0.72, 9.13, 22.91], [0.7, 12.68, 25.04], [3.9, 8.42, 25.09], [3.21, 12.88, 25.17], [6.36, 7.93, 25.02], [3.27, 9.31, 26.98], [0.17, 11.6, 26.85], [0.93, 9.44, 26.87], [4.25, 11.44, 27.0], [6.29, 8.75, 29.07], [3.66, 12.9, 29.03], [3.79, 8.05, 28.72], [0.94, 12.54, 28.73], [2.72, 11.67, 40.69], [4.33, 9.34, 40.47], [2.72, 9.33, 38.23], [4.33, 11.66, 38.3], [2.72, 11.67, 35.94], [4.33, 9.33, 35.94], [2.73, 9.37, 33.57], [4.43, 11.66, 33.47], [2.71, 11.57, 31.17], [4.52, 9.34, 31.31], [2.72, 7.0, 40.69], [4.33, 4.67, 40.47], [2.72, 4.67, 38.23], [4.33, 7.0, 38.3], [2.72, 7.0, 35.94], [4.33, 4.67, 35.94], [2.71, 4.7, 33.71], [4.34, 7.01, 33.42], [2.68, 7.21, 30.99], [4.19, 4.65, 31.46], [2.72, 2.34, 40.69], [4.33, 0.01, 40.47], [2.72, 0.0, 38.23], [4.33, 2.34, 38.3], [2.72, 2.34, 35.94], [4.33, 0.01, 35.94], [2.72, 13.93, 33.69], [4.21, 2.32, 33.35], [2.71, 2.28, 30.68], [4.34, 13.95, 31.48], [5.94, 11.67, 40.69], [1.11, 9.34, 40.47], [5.94, 9.33, 38.23], [1.11, 11.66, 38.3], [5.93, 11.67, 35.94], [1.11, 9.33, 35.94], [5.92, 9.3, 33.71], [0.99, 11.69, 33.35], [5.93, 11.72, 30.68], [0.98, 9.35, 31.46], [5.94, 7.0, 40.69], [1.11, 4.67, 40.47], [5.94, 4.67, 38.23], [1.11, 7.0, 38.3], [5.93, 7.0, 35.94], [1.11, 4.67, 35.94], [5.95, 4.63, 33.57], [1.12, 6.99, 33.42], [5.9, 6.79, 31.0], [1.3, 4.66, 31.31], [5.94, 2.34, 40.69], [1.11, 0.01, 40.47], [5.94, 0.0, 38.23], [1.11, 2.34, 38.3], [5.93, 2.34, 35.94], [1.11, 0.01, 35.94], [5.93, 0.08, 33.69], [1.22, 2.35, 33.47], [5.93, 2.43, 31.17], [1.12, 0.05, 31.48]], "largest_force_eV_per_A": 0.027}, "notes_on_the_results": {"warnings": ["The Fermi level has reached r²SCAN's own conduction band, whose carriers hold it back, so the barriers are less sure. The edges are read just behind the relaxed atoms."]}, "run_times": ["structure search with the learned potential PET-MAD and D3 (156 atoms): 306 s on 16 vCPUs (AMD EPYC).", "r²SCAN+rVV10 potentials and edges of a bulk crystal in our DFT code (12 atoms): 7 s on 16 vCPUs (AMD EPYC).", "HSE06 band edges of a bulk crystal in our DFT code (12 atoms): 14 s on 16 vCPUs (AMD EPYC).", "r²SCAN+rVV10 relaxation of a slab in our DFT code, 3 runs (60 to 156 atoms): 62 to 733 s each on 16 vCPUs (AMD EPYC, Intel Xeon).", "r²SCAN+rVV10 single point of a slab in our DFT code, 3 runs (60 to 156 atoms): 29 to 425 s each on 16 vCPUs (AMD EPYC, Intel Xeon)."]}